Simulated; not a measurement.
{"series": "On surfaces of GaF₃, a metal atom takes 2 NH₃", "what_changes": "the face or the site", "about": "These values are gathered from the members' own records, and the series may have further members that aren't given here. A pair of members is compared in the methods that have both. The methods disagree on it if two put it in opposite orders, each by more than any stated margin, and it's otherwise too close to tell if one is within that margin. Signs are counted likewise. A percentage is null where the mean size is within the margin. Agreement between methods doesn't show that they're right.", "quantities": [{"quantity": "the energy to take up the last ligand, in eV", "methods_and_checks": ["A model of a step in thermal atomic layer etching. Materials and reagents are varied systematically, so this pair needn't be a known or workable etch. Each value is the energy of its equation's right side less the left, so a large positive one is a very unfavourable step. What isn't in square brackets is a gas. Each gas is the one written molecule, though some would condense or form dimers, as those of Al and Ga do strongly. Plane-wave PAW DFT, with no zero-point terms. Learned potentials proposed the structures, r²SCAN+rVV10 converged them, and any other method is a single point on those. RPBE has no dispersion term, so can put a state that dispersion binds, as it does a large adsorbed molecule, far too high. This sort of step hasn't been checked against measurements on surfaces. With two or more ligands on the atom, one search alone can miss a far lower form. "], "members": [{"member": "GaF₃(01-12) at its fivefold site", "note": "[Ga with 1 NH₃] + NH₃ → [Ga with 2 NH₃]. By a learned potential, the surface with 2 NH₃ on its Ga atom is metastable by about 1.9 eV.", "r²SCAN+rVV10": -0.37, "HSE06-D3(BJ)": -0.23, "rev-vdW-DF2": -0.31, "RPBE": 0.33, "ωB97M-V": -0.29}, {"member": "GaF₃(01-12) with one added GaF₃ unit", "note": "[Ga with 1 NH₃] + NH₃ → [Ga with 2 NH₃].", "r²SCAN+rVV10": -1.76, "HSE06-D3(BJ)": -1.57, "rev-vdW-DF2": -1.57, "RPBE": -0.99, "ωB97M-V": -1.7}, {"member": "amorphous GaF₃", "note": "[Ga with 1 NH₃] + NH₃ → [Ga with 2 NH₃]. Its own record lists a doubt.", "r²SCAN+rVV10": -1.91, "HSE06-D3(BJ)": -1.63, "rev-vdW-DF2": -1.68, "RPBE": -0.9, "ωB97M-V": -1.82}], "agreement": {"margin": 0.03, "all methods but RPBE": {"on_each_member's_sign": {"agree": 3, "disagree": 0}, "on_each_pair's_order": {"agree": 3, "disagree": 0}}, "all methods": {"on_each_member's_sign": {"agree": 2, "disagree": 1}, "on_each_pair's_order": {"agree": 2, "disagree": 1}}, "HSE06-D3(BJ) against r²SCAN+rVV10": {"on_each_member's_sign": {"agree": 3, "disagree": 0}, "on_each_pair's_order": {"agree": 3, "disagree": 0}, "mean_difference": 0.203, "mean_absolute_difference_as_percent_of_the_mean_size": 15.1, "mean_absolute_difference_in_changes_between_members_as_percent_of_their_mean_size": 9.1}, "rev-vdW-DF2 against r²SCAN+rVV10": {"on_each_member's_sign": {"agree": 3, "disagree": 0}, "on_each_pair's_order": {"agree": 3, "disagree": 0}, "mean_difference": 0.16, "mean_absolute_difference_as_percent_of_the_mean_size": 11.9, "mean_absolute_difference_in_changes_between_members_as_percent_of_their_mean_size": 11.0}, "ωB97M-V against r²SCAN+rVV10": {"on_each_member's_sign": {"agree": 3, "disagree": 0}, "on_each_pair's_order": {"agree": 3, "disagree": 0}, "mean_difference": 0.0767, "mean_absolute_difference_as_percent_of_the_mean_size": 5.7, "mean_absolute_difference_in_changes_between_members_as_percent_of_their_mean_size": 1.9}, "RPBE against r²SCAN+rVV10": {"on_each_member's_sign": {"agree": 2, "disagree": 1}, "on_each_pair's_order": {"agree": 2, "disagree": 1}, "mean_difference": 0.827, "mean_absolute_difference_as_percent_of_the_mean_size": 61.4, "mean_absolute_difference_in_changes_between_members_as_percent_of_their_mean_size": 20.1}}}, {"quantity": "the energy for the atom to leave with its ligands, in eV", "methods_and_checks": ["A model of a step in thermal atomic layer etching. Materials and reagents are varied systematically, so this pair needn't be a known or workable etch. Each value is the energy of its equation's right side less the left, so a large positive one is a very unfavourable step. What isn't in square brackets is a gas. Each gas is the one written molecule, though some would condense or form dimers, as those of Al and Ga do strongly. Plane-wave PAW DFT, with no zero-point terms. Learned potentials proposed the structures, r²SCAN+rVV10 converged them, and any other method is a single point on those. RPBE has no dispersion term, so can put a state that dispersion binds, as it does a large adsorbed molecule, far too high. This sort of step hasn't been checked against measurements on surfaces. With two or more ligands on the atom, one search alone can miss a far lower form. "], "members": [{"member": "GaF₃(01-12) at its fivefold site", "note": "[Ga with 2 NH₃] → [vacancy] + GaF₃(NH₃)₂. By a learned potential, the surface with 2 NH₃ on its Ga atom is metastable by about 1.9 eV. In r²SCAN+rVV10 the vacancy can heal by 1.1 eV.", "r²SCAN+rVV10": 4.92, "HSE06-D3(BJ)": 4.3, "rev-vdW-DF2": 3.92, "RPBE": 1.69, "ωB97M-V": 4.68}, {"member": "GaF₃(01-12) with one added GaF₃ unit", "note": "[Ga with 2 NH₃] → [vacancy] + GaF₃(NH₃)₂.", "r²SCAN+rVV10": 3.81, "HSE06-D3(BJ)": 3.35, "rev-vdW-DF2": 3.16, "RPBE": 1.6, "ωB97M-V": 3.63}, {"member": "amorphous GaF₃", "note": "[Ga with 2 NH₃] → [vacancy] + GaF₃(NH₃)₂. In r²SCAN+rVV10 the vacancy can heal by 0.1 eV. Its own record lists a doubt.", "r²SCAN+rVV10": 3.96, "HSE06-D3(BJ)": 3.39, "rev-vdW-DF2": 3.2, "RPBE": 1.4, "ωB97M-V": 3.78}], "agreement": {"margin": 0.03, "all methods but RPBE": {"on_each_member's_sign": {"agree": 3, "disagree": 0}, "on_each_pair's_order": {"agree": 3, "disagree": 0}}, "all methods": {"on_each_member's_sign": {"agree": 3, "disagree": 0}, "on_each_pair's_order": {"agree": 2, "disagree": 1}}, "HSE06-D3(BJ) against r²SCAN+rVV10": {"on_each_member's_sign": {"agree": 3, "disagree": 0}, "on_each_pair's_order": {"agree": 3, "disagree": 0}, "mean_difference": -0.55, "mean_absolute_difference_as_percent_of_the_mean_size": 13.0, "mean_absolute_difference_in_changes_between_members_as_percent_of_their_mean_size": 14.4}, "rev-vdW-DF2 against r²SCAN+rVV10": {"on_each_member's_sign": {"agree": 3, "disagree": 0}, "on_each_pair's_order": {"agree": 3, "disagree": 0}, "mean_difference": -0.803, "mean_absolute_difference_as_percent_of_the_mean_size": 19.0, "mean_absolute_difference_in_changes_between_members_as_percent_of_their_mean_size": 31.5}, "ωB97M-V against r²SCAN+rVV10": {"on_each_member's_sign": {"agree": 3, "disagree": 0}, "on_each_pair's_order": {"agree": 3, "disagree": 0}, "mean_difference": -0.2, "mean_absolute_difference_as_percent_of_the_mean_size": 4.7, "mean_absolute_difference_in_changes_between_members_as_percent_of_their_mean_size": 5.4}, "RPBE against r²SCAN+rVV10": {"on_each_member's_sign": {"agree": 3, "disagree": 0}, "on_each_pair's_order": {"agree": 2, "disagree": 1}, "mean_difference": -2.67, "mean_absolute_difference_as_percent_of_the_mean_size": 63.0, "mean_absolute_difference_in_changes_between_members_as_percent_of_their_mean_size": 91.9}}}, {"quantity": "the energy of the whole removal from this site, in eV", "methods_and_checks": ["A model of a step in thermal atomic layer etching. Materials and reagents are varied systematically, so this pair needn't be a known or workable etch. Each value is the energy of its equation's right side less the left, so a large positive one is a very unfavourable step. What isn't in square brackets is a gas. Each gas is the one written molecule, though some would condense or form dimers, as those of Al and Ga do strongly. Plane-wave PAW DFT, with no zero-point terms. Learned potentials proposed the structures, r²SCAN+rVV10 converged them, and any other method is a single point on those. RPBE has no dispersion term, so can put a state that dispersion binds, as it does a large adsorbed molecule, far too high. This sort of step hasn't been checked against measurements on surfaces. With two or more ligands on the atom, one search alone can miss a far lower form. "], "members": [{"member": "GaF₃(01-12) at its fivefold site", "note": "[surface] + 2 NH₃ → [vacancy] + GaF₃(NH₃)₂. In r²SCAN+rVV10 the vacancy can heal by 1.1 eV.", "r²SCAN+rVV10": 2.01, "HSE06-D3(BJ)": 1.66, "rev-vdW-DF2": 1.31, "RPBE": 0.36, "ωB97M-V": 1.94}, {"member": "GaF₃(01-12) with one added GaF₃ unit", "note": "[surface] + 2 NH₃ → [vacancy] + GaF₃(NH₃)₂.", "r²SCAN+rVV10": 0.25, "HSE06-D3(BJ)": -0.09, "rev-vdW-DF2": -0.26, "RPBE": -0.98, "ωB97M-V": 0.19}, {"member": "amorphous GaF₃", "note": "[surface] + 2 NH₃ → [vacancy] + GaF₃(NH₃)₂. In r²SCAN+rVV10 the vacancy can heal by 0.1 eV. Its own record lists a doubt.", "r²SCAN+rVV10": 0.36, "HSE06-D3(BJ)": 0.21, "rev-vdW-DF2": 0.03, "RPBE": -0.24, "ωB97M-V": 0.37}], "agreement": {"margin": 0.03, "all methods but RPBE": {"on_each_member's_sign": {"agree": 1, "disagree": 1, "too_close_to_tell": 1}, "on_each_pair's_order": {"agree": 3, "disagree": 0}}, "all methods": {"on_each_member's_sign": {"agree": 1, "disagree": 2}, "on_each_pair's_order": {"agree": 3, "disagree": 0}}, "HSE06-D3(BJ) against r²SCAN+rVV10": {"on_each_member's_sign": {"agree": 2, "disagree": 1}, "on_each_pair's_order": {"agree": 3, "disagree": 0}, "mean_difference": -0.28, "mean_absolute_difference_as_percent_of_the_mean_size": 32.1, "mean_absolute_difference_in_changes_between_members_as_percent_of_their_mean_size": 11.4}, "rev-vdW-DF2 against r²SCAN+rVV10": {"on_each_member's_sign": {"agree": 1, "disagree": 1, "too_close_to_tell": 1}, "on_each_pair's_order": {"agree": 3, "disagree": 0}, "mean_difference": -0.513, "mean_absolute_difference_as_percent_of_the_mean_size": 58.8, "mean_absolute_difference_in_changes_between_members_as_percent_of_their_mean_size": 21.0}, "ωB97M-V against r²SCAN+rVV10": {"on_each_member's_sign": {"agree": 3, "disagree": 0}, "on_each_pair's_order": {"agree": 3, "disagree": 0}, "mean_difference": -0.04, "mean_absolute_difference_as_percent_of_the_mean_size": 5.3, "mean_absolute_difference_in_changes_between_members_as_percent_of_their_mean_size": 4.5}, "RPBE against r²SCAN+rVV10": {"on_each_member's_sign": {"agree": 1, "disagree": 2}, "on_each_pair's_order": {"agree": 3, "disagree": 0}, "mean_difference": -1.16, "mean_absolute_difference_as_percent_of_the_mean_size": 132.8, "mean_absolute_difference_in_changes_between_members_as_percent_of_their_mean_size": 59.7}}}]}